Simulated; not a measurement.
{"property": "nucleation of a metal on a surface: a small cluster, flat against heaped", "metal": "Ni", "atoms": 5, "substrate": "monolayer MoSe₂", "series": ["Ni clusters on monolayer MoSe₂, by the number of atoms", "Clusters of 5 atoms on monolayer MoSe₂, by the metal", "Clusters of 5 Ni atoms, by the substrate"], "slab": "It's one free-standing layer. Its cell has 48 atoms.", "method": "Plane-wave PAW DFT, with a dipole correction, a 2×2 k-mesh and 0.03 eV of Gaussian smearing, from which the energies are extrapolated to none. r²SCAN+rVV10 (cutoff 510 eV) chose the structures. PBEsol (420 eV) and rev-vdW-DF2 (420 eV) relaxed those again wherever they give a value, with no wider search. Each of these has its own lattice constant. In the DFT code each final energy had a search for lower electronic states with collinear spins, which doesn't try every magnetic order. There is no spin–orbit, zero-point or thermal term, and no vibrations were calculated. The free atom is in each method's lowest state, which needn't be the real atom's.", "search": "The learned potentials PET-MAD-S v1.6.0 and PET-OMat-S v1.0.0 (with D3) and a third one relaxed 470 random, grown and altered starts, and any that split or came within 4.3 Å of its periodic image was dropped. r²SCAN+rVV10 at 450 eV on a 1×1 k-mesh shifted off Γ began to relax 27 of their low structures, and went on with 7, of which 4 had the full settings. A potential also chose some of the relaxations' steps, but every structure here ends on DFT's own forces (at most 0.06 eV/Å, or 0.08 in the other relaxed methods).", "definitions": "A cluster is heaped if an atom sits on top of others, or stands over 1.2 Å above one and clearly further from the slab, so an upright one counts. Any other is called flat, and can be tilted, puckered or even three-dimensional. Either may be a saddle. One under which a bond of the slab has parted counts apart, as reacted. Reactions, alloying and defects weren't searched for. But for their difference, the energies are of the lower of flat and heaped, and a positive binding is a gain.", "known_errors": "This method missed our own marks against measurements. In r²SCAN+rVV10, dimers' binding on metals had a median error of 47% (0.09 eV; always guessing the measured median gives 34%), too strong in 6 of 14, with the right sign in 10 of 11 changes over 0.1 eV. Lone atoms' binding, nearly all on metals, had a median error of 26% (0.53 eV; always guessing the measured median gives 15%), too strong in 21 of 26, with the right sign in 48 of 62 changes over 0.1 eV. Whether the flat cluster of six is the lower gave the observed wetting in 50 of 59 pairs, and wrongly said 'wets' in 9 and 'does not wet' in 0, while guessing that metals alone are wetted gets 50. No nitride, silica or passivated face was among these. A search of twice the effort from another seed, on 25 random pairs of this sort, ended over 0.1 eV lower for 8 of 129 structures and as much higher for 1 (by at most 1.2 eV, or 11% of that one's binding against free atoms). It found 6 forms that the first hadn't, and missed 3. With a denser mesh (and a metal one layer thicker) or a wider sheet, the binding per atom of 12 clusters of four against free atoms moved by at most 0.09 eV (2%). Heaped less flat moved by at most 0.11 eV (10% of its mean size), but for one case whose new search missed the lowest heap, by 2.0 eV.", "doubts": ["Some of these results are doubtful; see the notes after them."], "energies_eV": {"heaped less flat, for the whole cluster (positive if flat is lower)": {"r²SCAN+rVV10": -0.27, "PBEsol": 0.07, "rev-vdW-DF2": -0.27}, "binding per atom, against lone adatoms": {"r²SCAN+rVV10": 0.11, "PBEsol": 0.06, "rev-vdW-DF2": 0.11}, "binding of the last atom, against a lone adatom": {"r²SCAN+rVV10": 0.18, "PBEsol": 0.06, "rev-vdW-DF2": 0.13}, "energy per atom over the bulk metal": {"r²SCAN+rVV10": 1.9, "PBEsol": 1.8, "rev-vdW-DF2": 1.76}, "binding per atom, against free atoms": {"r²SCAN+rVV10": 2.95, "PBEsol": 3.66, "rev-vdW-DF2": 3.12}, "binding against two clusters, of 3 and 2 atoms": {"r²SCAN+rVV10": 0.54, "PBEsol": 0.24, "rev-vdW-DF2": 0.55}}, "agreement_on_the_sign": {"heaped less flat, for the whole cluster (positive if flat is lower)": "the methods disagree", "binding per atom, against lone adatoms": "all 3 methods agree"}, "reacted_over_the_lowest_intact_in_r²SCAN+rVV10_eV": -2.52, "structures_in_r²SCAN+rVV10": {"surface_cell_ang": [[13.22, 0.0], [6.61, 11.44]], "flat": {"shape": "planar", "raised_atoms": 0, "distances_between_neighbours_ang": [3.21, 3.22, 3.22, 3.22, 3.24, 3.25, 3.26], "each_atom's_nearest_in_the_slab_ang": ["Se 2.18, Se 2.21, Se 2.26", "Se 2.18, Se 2.21, Se 2.26", "Se 2.19, Se 2.19, Se 2.25", "Se 2.19, Se 2.19, Se 2.25", "Se 2.19, Se 2.24, Se 2.24"], "heights_over_the_clean_slab's_highest_atom_but_H_ang": [1.06, 1.06, 1.04, 1.04, 1.1], "largest_move_of_a_slab_atom_but_H_ang": 0.15, "bader_charge_e": 1.07, "atoms'_Hirshfeld_moments_muB": [0.0, 0.0, 0.0, 0.0, 0.0], "moment_of_the_cell_muB": 0.0, "highest_filled_and_lowest_empty_level_on_the_mesh_from_the_vacuum_eV": [-4.78, -3.69], "binding_within_the_cluster_lifted_off_and_frozen_eV": 4.22, "binding_of_that_frozen_cluster_to_the_slab_eV": 10.25, "distance_to_its_periodic_image_ang": 6.7, "atoms_from_its_middle_ang": ["Ni -0.63 2.25 0.00", "Ni -2.26 -0.58 0.00", "Ni 2.59 2.25 -0.02", "Ni -0.66 -3.37 -0.02", "Ni 0.96 -0.55 0.04"], "nearest_slab_atoms_ang": ["Se -0.65 0.37 -1.11", "Se 2.75 0.30 -0.99", "Se 1.12 -2.53 -0.99", "Se 0.98 3.37 -1.01", "Se -2.43 -2.54 -1.01", "Se -0.65 -5.41 -0.98", "Se 4.36 3.26 -0.98", "Se -4.03 0.41 -1.00", "Se -2.37 3.28 -1.00", "Mo -0.65 -3.45 -2.70", "Mo 2.66 2.29 -2.70", "Mo -2.36 -0.59 -2.73", "Mo -0.67 2.33 -2.73", "Mo 1.04 -0.60 -2.73"]}, "heaped": {"shape": "three-dimensional", "raised_atoms": 1, "distances_between_neighbours_ang": [2.3, 2.36, 2.37, 2.38, 2.4, 2.4, 3.11, 3.13, 3.24], "each_atom's_nearest_in_the_slab_ang": ["Se 2.21, Se 2.21, Se 2.33", "Se 3.32", "Se 2.22, Se 2.30, Se 2.30", "Se 2.22, Se 2.29, Se 2.30", "Se 2.29"], "heights_over_the_clean_slab's_highest_atom_but_H_ang": [1.12, 2.65, 1.14, 1.14, 2.23], "largest_move_of_a_slab_atom_but_H_ang": 0.15, "bader_charge_e": 0.64, "atoms'_Hirshfeld_moments_muB": [0.1, 0.9, 0.1, 0.1, 0.8], "moment_of_the_cell_muB": 2.0, "highest_filled_and_lowest_empty_level_on_the_mesh_from_the_vacuum_eV": [-4.43, -3.88], "binding_within_the_cluster_lifted_off_and_frozen_eV": 9.33, "binding_of_that_frozen_cluster_to_the_slab_eV": 5.4, "distance_to_its_periodic_image_ang": 10.0, "atoms_from_its_middle_ang": ["Ni 1.94 1.12 -0.54", "Ni 0.39 0.21 1.00", "Ni -1.18 1.19 -0.52", "Ni 0.44 -1.62 -0.52", "Ni -1.58 -0.91 0.57"], "nearest_slab_atoms_ang": ["Se 0.41 2.29 -1.62", "Se 2.18 -0.79 -1.62", "Se -1.35 -0.78 -1.70", "Se 0.41 -3.66 -1.55", "Se -2.97 2.19 -1.55", "Se 3.75 2.17 -1.57", "Mo 2.08 1.20 -3.29", "Mo 0.42 -1.71 -3.28", "Mo -1.27 1.22 -3.28"]}, "reacted": {"shape": "three-dimensional", "distances_between_neighbours_ang": [2.32, 2.35, 2.38, 2.42, 2.46, 2.65, 2.66, 3.18], "each_atom's_nearest_in_the_slab_ang": ["Se 2.35, Se 2.48, Mo 2.49, Se 2.58", "Se 2.29, Mo 2.32, Se 2.38, Mo 2.57, Mo 2.57", "Se 2.24, Se 2.26, Se 2.35, Mo 2.39, Mo 2.48", "Se 2.24, Se 2.30", "Se 2.26, Se 2.29, Se 2.34"], "heights_over_the_clean_slab's_highest_atom_but_H_ang": [0.18, -0.22, -0.35, 1.19, 1.04], "slab_bonds_parted": {"Mo–Se": 4}, "largest_move_of_a_slab_atom_but_H_ang": 2.47, "bader_charge_e": 0.49, "atoms'_Hirshfeld_moments_muB": [0.7, 0.0, 0.0, 0.6, 0.4], "moment_of_the_cell_muB": 2.0, "highest_filled_and_lowest_empty_level_on_the_mesh_from_the_vacuum_eV": [-5.02, -4.64], "distance_to_its_periodic_image_ang": 8.9, "atoms_from_its_middle_ang": ["Ni -0.69 1.65 -0.19", "Ni -0.37 -0.95 -0.59", "Ni 2.29 -1.05 -0.72", "Ni 0.96 0.33 0.82", "Ni -2.19 0.02 0.68"], "nearest_slab_atoms_ang": ["Se -0.74 1.04 2.08", "Se 0.97 -2.66 0.11", "Se 2.84 1.09 -0.27", "Se -4.02 0.87 -0.42", "Mo 0.88 0.37 -2.02", "Se -2.41 -2.11 -0.26", "Se 4.37 -2.07 -0.31", "Se -2.25 3.55 -0.57", "Mo 2.67 -3.20 -1.90", "Mo -0.63 2.82 -2.39", "Mo -2.30 -0.05 -2.02", "Mo -0.69 -3.16 -1.86", "Se 0.96 3.61 -0.54", "Mo 4.37 -0.09 -2.02", "Se 0.98 -1.91 -3.32"]}}, "lone_adatom": {"binding_against_the_free_atom_eV": {"r²SCAN+rVV10": 2.84, "PBEsol": 3.59, "rev-vdW-DF2": 3.01}, "in_r²SCAN+rVV10": {"each_atom's_nearest_in_the_slab_ang": ["Se 2.21, Se 2.21, Se 2.21"], "heights_over_the_clean_slab's_highest_atom_but_H_ang": [0.96], "largest_move_of_a_slab_atom_but_H_ang": 0.13, "bader_charge_e": 0.25, "atoms'_Hirshfeld_moments_muB": [0.0], "moment_of_the_cell_muB": 0.0, "highest_filled_and_lowest_empty_level_on_the_mesh_from_the_vacuum_eV": [-5.26, -3.68]}}, "free_atom's_unpaired_electrons": {"r²SCAN+rVV10": 2.0, "PBEsol": 2.0, "rev-vdW-DF2": 2.0, "HSE06+D3(BJ)": 2.0}, "bulk_metal_cohesive_energy_eV": {"r²SCAN+rVV10": 4.85, "PBEsol": 5.46, "rev-vdW-DF2": 4.88}, "clean_slab_in_r²SCAN+rVV10": {"band_edges_from_the_vacuum_on_a_3x3_mesh_through_Gamma_eV": [-5.58, -4.01]}, "other_runs": "Those of the lone adatom, the clean slab and the other references are in this pair's record of two atoms, and each smaller cluster's in its own.", "notes_on_the_results": {"doubts": ["With 2, 3, 4 and 5 Ni a reacted structure lies lower in r²SCAN+rVV10, so the intact ones that the energies use are only metastable.", "The program questioned the state or energy of the flat cluster of 4 in HSE06+D3(BJ) (dispersion_reference_change) and the free atom in rev-vdW-DF2 (unfinished_search)."]}, "run_times": ["relaxations with a learned potential, and not DFT, 5 runs (53 atoms): 1 to 22 s each on one shared H100.", "search for a cluster's structures on the learned potential PET-MAD-S v1.6.0 (53 atoms): 434 s on 8 vCPUs (AMD EPYC).", "search for a cluster's structures on the learned potential PET-OMat-S v1.0.0 (53 atoms): 403 s on 8 vCPUs (AMD EPYC).", "r²SCAN+rVV10 points of a first look at a cluster, in the DFT code, 14 runs (53 atoms): 103 to 370 s each on 8 vCPUs (AMD EPYC, AMD EPYC 9755, Intel Xeon).", "r²SCAN+rVV10 points of a first look at a cluster (first steps chosen on PET-MAD-S v1.6.0, corrected to them), in the DFT code, 5 runs (53 atoms): 171 to 323 s each on 8 vCPUs (AMD EPYC, AMD EPYC 9755).", "r²SCAN+rVV10 points of a first look at a cluster (first steps chosen on PET-OMat-S v1.0.0, corrected to them), in the DFT code, 8 runs (53 atoms): 131 to 329 s each on 8 vCPUs (AMD EPYC, AMD EPYC 9755, Intel Xeon).", "r²SCAN+rVV10 points that relax a cluster, in the DFT code, 3 runs (53 atoms): 277 to 693 s each on 8 vCPUs (AMD EPYC, Intel Xeon).", "r²SCAN+rVV10 points that relax a cluster (first steps chosen on PET-OMat-S v1.0.0, corrected to them), in the DFT code, 2 runs (53 atoms): 150 to 171 s each on 8 vCPUs (AMD EPYC).", "r²SCAN+rVV10 points that relax a cluster (first steps chosen on PET-MAD-S v1.6.0, corrected to them), in the DFT code, 2 runs (53 atoms): 128 to 443 s each on 8 vCPUs (AMD EPYC, Intel Xeon).", "r²SCAN+rVV10 points that relax a cluster, with the search for lower states, in the DFT code, 2 runs (53 atoms): 458 to 1,108 s each on 16 vCPUs (AMD EPYC, Intel Xeon).", "r²SCAN+rVV10 points that relax a cluster, with the search for lower states (first steps chosen on PET-MAD-S v1.6.0, corrected to them), in the DFT code, 2 runs (53 atoms): 795 to 917 s each on 16 vCPUs (AMD EPYC).", "PBEsol points that relax a cluster, with the search for lower states, in the DFT code, 2 runs (53 atoms): 309 to 396 s each on 16 vCPUs (Intel Xeon).", "rev-vdW-DF2 points that relax a cluster, with the search for lower states, in the DFT code, 2 runs (53 atoms): 174 to 615 s each on 16 vCPUs (AMD EPYC, Intel Xeon).", "r²SCAN+rVV10 single points of a cluster lifted off its slab, with the search for lower states, in the DFT code, 2 runs (5 atoms): 826 to 1,950 s each on 8 vCPUs (AMD EPYC, Intel Xeon)."]}